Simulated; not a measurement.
{"material": "P6₃mc ZnS(10-10) [4H polytype] on C222₁ Y₃TaO₇(110)", "family": "junctions of semiconductors and insulators", "design": {"substrate": "Y3TaO7", "film": "ZnS P6_3mc", "fit": 1}, "method": "One abrupt interface between two stoichiometric slabs in vacuum, at 0 K, with the film strained to the substrate. Indices are on the axes of each space group's standard setting. Each crystal was relaxed beforehand in r²SCAN+rVV10 in VASP. The learned potential PET-MAD ranked its faces and endings, and with D3 chose the arrangement, and but for magnetic metals and some other magnets set the film's thinning and inner displacements and each slab's far face, which DFT holds as they are. r²SCAN+rVV10 in our DFT code (PAW, 480 eV, dipole correction) relaxed up to 6 Å on each side of the interface, and the same atoms of each slab alone, for up to three pairs of endings. The values are those of the pair with the highest work of separation less the cost of its two cuts, which is the potential's less what the bare slabs gain in DFT. Band edges are those of the unstrained bulk crystals in HSE06, plus any spin–orbit shift from r²SCAN in VASP, lined up by the atoms' potentials in each slab's middle, and followed to the interface along any field there.", "check_against_measurements": {"summary": "The valence offsets were compared with published measurements on 103 pairs, whatever face was measured, and the conduction offsets on 40, many of them derived from measured gaps. They were 0.91 and 0.93 eV off (root mean square). Half of the valence offsets were within 0.38 eV, but 19 missed by over 1 eV, and the worst by 3.9 eV. Sorted afterwards, those with a face that is said to be made neutral by a partly filled plane, or with a warning of a field, did no better than predicting no change, and those with a gap of over 6 eV were about 1.2 eV off. The work and the dipole are unchecked. About a fifth of the library was added after this comparison: most of its magnets, ordered alloys and semimetals, every crystal of over 24 atoms, and those with Pr, Nd or a noble gas.", "properties": {"valence offset": {"bar": "missed, with a mean error in a change of 0.92 eV, against a bar of 0.35 and 1.76 for predicting no change", "least_change_taken_as_resolved": "0.95 eV"}, "conduction offset": {"bar": "missed, with a mean error in a change of 0.70 eV, against a bar of 0.35 and 1.42 for predicting no change", "least_change_taken_as_resolved": "0.95 eV"}}}, "warnings": ["Nothing tests how far the two crystals would react in time, or whether this interface could be grown. Other faces, endings or oxygen contents can give very different values."], "caution": "Some of these results are doubtful; see the notes after them.", "substrate": {"formula": "Y3TaO7", "space_group": "C222_1", "lattice_lengths_A": [7.451, 10.467, 7.424], "face": "(110)", "cells_in_the_ending": 1, "outer_planes_before_relaxing": "O₃, Y₂ at 0.9 Å, Y₂ at 1.2 Å, O₃ at 1.9 Å (the cut goes through a plane of O₄, and leaves it partly filled, with O₃)", "on_the_relaxed_bare_face": "each element's outermost atom lies at a depth of 0.0 Å for O, 0.7 Å for Y and 4.0 Å for Ta", "hse06_gap_eV": 5.07, "r2scan_rvv10_gap_without_spin_orbit_coupling_eV": 4.06, "spin_orbit_coupling_included": true, "bare_ionisation_energy_eV": 7.1, "bare_electron_affinity_eV": 2.03}, "film": {"formula": "ZnS", "space_group": "P6_3mc", "lattice_lengths_A": [3.796, 3.796, 12.425], "face": "(10-10)", "cells_in_the_ending": 1, "outer_planes_before_relaxing": "ZnS, Zn₂S₂ at 1.1 Å, ZnS at 2.2 Å", "on_the_relaxed_bare_face": "each element's outermost atom lies at a depth of 0.0 Å for S and 0.7 Å for Zn", "note": "The lattice lengths are the unstrained crystal's, and the bare levels the strained film's.", "hse06_gap_eV": 3.44, "r2scan_rvv10_gap_without_spin_orbit_coupling_eV": 2.73, "spin_orbit_coupling_included": true, "bare_ionisation_energy_eV": 6.86, "bare_electron_affinity_eV": 3.42}, "fit": "2 cells of ZnS(10-10) on 2 of Y₃TaO₇(110), with [1-210] along [001], in 95.4 Å² and 228 atoms; the film is strained by +3.4% and −2.2% in the plane and −0.1% along its normal", "values": {"valence_offset_eV": 1.39, "conduction_offset_eV": -0.24, "work_of_separation_J_per_m2": 0.99, "shortest_distance_across_A": 1.94, "interface_dipole_eV": 1.15, "alignment": "straddling (type I), with the lower conduction edge in ZnS and the higher valence edge in ZnS"}, "standard_errors": {}, "definitions": {"valence_offset_eV": "The film's valence edge less the substrate's.", "conduction_offset_eV": "The film's conduction edge less the substrate's.", "work_of_separation_J_per_m2": "The energy to part the interface into two relaxed slabs, with the film still strained.", "shortest_distance_across_A": "The shortest distance between an atom of the substrate and one of the film.", "interface_dipole_eV": "How far joining raises the film's levels against the substrate's, from where a common vacuum level puts them."}, "search": ["the learned potential PET-MAD, with D3's dispersion, relaxed 64 placings of 2 pairs of endings, and has a work of separation of 1.05 J/m² for this one", "Y₃TaO₇ ends, before relaxing and in one cell of its face, in O₃, Y₂ at 0.9 Å, Y₂ at 1.2 Å, O₃ at 1.9 Å (the cut goes through a plane of O₄, and leaves it partly filled, with O₃)", "ZnS ends, before relaxing and in one cell of its face, in ZnS, Zn₂S₂ at 1.1 Å, ZnS at 2.2 Å", "this ZnS is the 4H polytype, with four planes of anions to a repeat"], "other_endings": ["in the same DFT with Y₃TaO₇ ending in O, O₃ at 1.5 Å, Y₂Ta₂ at 1.9 Å, O₃ at 2.3 Å (the cut goes through a plane of O₂, and leaves it partly filled, with O), which ranks 0.12 J/m² behind: valence offset +1.22 eV, conduction offset −0.41 eV, dipole +0.24 eV and work of separation 0.87 J/m², with a bare ionisation energy of 7.84 eV for Y₃TaO₇ and Zn–O nearest across (its joined cell's furthest atom, of O, moved 2.20 Å; less sure, for a rearranged joined cell)"], "bonding": "shortest distance across 1.94 Å (Zn–O, the film's atom first); contacts within 1.17 times their covalent radii and 0.7 Å of both atoms' shortest: Zn–O 3.1 per nm² at 1.94–1.97 Å, S–Y 5.2 per nm² at 2.74–3.14 Å", "structure": {"cell_A": [[0.0, 7.424, 0.0], [-12.848, 0.0, 0.0], [0.0, 0.0, 51.2]], "symbols": "O O O O Ta Y Y Ta O O O O O O O Y Y Y Y O O O O O O O Ta Y Y Ta O O O O O O O Y Y Y Y O O O O O O O Ta Y Y Ta O O O O O O O Y Y Y Y O O O O O O O Ta Y Y Ta O O O O O O O Y Y Y Y O O O O O O O Ta Y Y Ta O O O O O O O Y Y Y Y O O O O O O O Ta Y Y Ta O O O O O O O Y Y Y Y O O O Zn S Zn Zn S S Zn S Zn S Zn Zn S S Zn S Zn S Zn Zn S S Zn S Zn S Zn Zn S S Zn S Zn S Zn Zn S S Zn S Zn S Zn Zn S S Zn S Zn S Zn Zn S S Zn S Zn S Zn Zn S S Zn S Zn S Zn Zn S S Zn S Zn S Zn Zn S S Zn S Zn S Zn Zn S S Zn S Zn S Zn Zn S S Zn S", "substrate_atoms": 132, "positions_from_the_learned_potential_A": [[-2.69, 2.91, 6.75], [-0.21, 7.15, 7.91], [-2.59, 5.58, 8.02], [-0.15, 4.0, 7.92], [-2.07, 3.65, 8.22], [-5.45, 1.96, 8.36], [-5.04, 5.59, 8.36], [-2.02, 7.37, 8.55], [-3.85, 0.38, 8.19], [-1.39, 1.82, 8.89], [-4.04, 3.6, 8.97], [-2.01, 7.16, 10.39], [-1.88, 3.87, 10.42], [-5.35, 1.75, 10.49], [-5.31, 5.65, 10.54], [-1.06, 1.85, 11.21], [-4.02, 3.73, 11.21], [-4.31, 7.42, 11.67], [-0.93, 5.47, 11.62], [-3.12, 1.87, 12.24], [-3.02, 5.57, 12.29], [-0.11, 0.19, 12.49], [-0.23, 3.4, 12.59], [-4.43, 7.24, 13.99], [-0.52, 5.57, 14.07], [-4.48, 4.02, 14.14], [-6.36, 3.71, 14.48], [-3.38, 1.91, 14.48], [-2.93, 5.62, 14.49], [-6.37, 0.0, 14.49], [-1.83, 0.31, 14.83], [-5.79, 1.86, 14.89], [-1.87, 3.52, 14.98], [-6.07, 7.12, 16.38], [-6.2, 3.9, 16.47], [-3.29, 1.86, 16.68], [-3.2, 5.57, 16.73], [-5.39, 1.8, 17.31], [-1.99, 3.71, 17.36], [-2.22, 0.0, 17.68], [-5.24, 5.51, 17.73], [-1.0, 1.86, 18.3], [-0.92, 5.57, 18.36], [-4.43, 0.19, 18.57], [-4.56, 3.4, 18.66], [-2.37, 7.22, 20.13], [-4.83, 5.55, 20.15], [-2.37, 3.95, 20.15], [-4.24, 3.68, 20.52], [-1.24, 1.91, 20.59], [-0.83, 5.57, 20.57], [-4.3, 7.41, 20.53], [-6.19, 0.28, 20.95], [-3.75, 1.83, 20.98], [-6.14, 3.48, 21.0], [-4.17, 7.11, 22.49], [-4.08, 3.86, 22.63], [-1.42, 2.13, 22.76], [-1.34, 5.42, 22.72], [-3.39, 1.66, 23.38], [-6.22, 3.7, 23.32], [-0.12, 7.42, 23.54], [-3.24, 5.63, 23.8], [-5.39, 1.82, 24.53], [-5.45, 5.55, 24.63], [-2.31, 0.07, 24.4], [-9.12, 2.91, 6.75], [-6.64, 7.15, 7.91], [-9.01, 5.58, 8.02], [-6.57, 4.0, 7.92], [-8.49, 3.65, 8.22], [-11.88, 1.96, 8.36], [-11.46, 5.59, 8.36], [-8.44, 7.37, 8.55], [-10.27, 0.38, 8.19], [-7.81, 1.82, 8.89], [-10.46, 3.6, 8.97], [-8.43, 7.16, 10.39], [-8.3, 3.87, 10.42], [-11.77, 1.75, 10.49], [-11.73, 5.65, 10.54], [-7.48, 1.85, 11.21], [-10.44, 3.73, 11.21], [-10.74, 7.42, 11.67], [-7.36, 5.47, 11.62], [-9.54, 1.87, 12.24], [-9.45, 5.57, 12.29], [-6.53, 0.19, 12.49], [-6.66, 3.4, 12.59], [-10.86, 7.24, 13.99], [-6.94, 5.57, 14.07], [-10.91, 4.02, 14.14], [-12.79, 3.71, 14.48], [-9.8, 1.91, 14.48], [-9.35, 5.62, 14.49], [-12.79, 0.0, 14.49], [-8.25, 0.31, 14.83], [-12.22, 1.86, 14.89], [-8.3, 3.52, 14.98], [-12.5, 7.12, 16.38], [-12.62, 3.9, 16.47], [-9.71, 1.86, 16.68], [-9.63, 5.57, 16.73], [-11.81, 1.8, 17.31], [-8.41, 3.71, 17.36], [-8.64, 0.0, 17.68], [-11.66, 5.51, 17.73], [-7.43, 1.86, 18.3], [-7.34, 5.57, 18.36], [-10.85, 0.19, 18.57], [-10.98, 3.4, 18.66], [-8.74, 7.24, 19.98], [-11.25, 5.57, 20.14], [-8.75, 3.96, 20.05], [-10.61, 3.72, 20.55], [-7.74, 1.9, 20.54], [-7.31, 5.59, 20.53], [-10.67, 0.01, 20.55], [-12.57, 0.25, 21.07], [-10.12, 1.85, 20.86], [-12.55, 3.5, 21.0], [-10.07, 7.13, 22.32], [-10.24, 3.86, 22.52], [-7.61, 2.03, 22.78], [-7.5, 5.42, 22.74], [-9.63, 1.6, 23.57], [-12.57, 3.71, 23.29], [-6.57, 7.39, 23.56], [-9.59, 5.62, 23.84], [-11.72, 1.75, 23.77], [-11.73, 5.67, 23.92], [-8.45, 7.4, 24.47], [-8.24, 1.86, 43.76], [-6.2, 1.87, 44.45], [-5.33, 0.02, 43.38], [-11.66, 0.01, 42.64], [-3.04, 0.01, 43.34], [-9.47, 0.01, 43.21], [-2.56, 5.58, 42.18], [-12.78, 5.58, 42.09], [-8.57, 0.01, 40.94], [-6.27, 0.01, 41.08], [-5.48, 1.87, 39.93], [-11.91, 1.87, 39.88], [-3.12, 1.86, 39.91], [-9.55, 1.87, 39.93], [-2.29, 0.01, 38.82], [-12.77, 0.02, 38.81], [-8.71, 1.86, 37.75], [-6.34, 1.87, 37.75], [-5.49, 0.02, 36.64], [-11.92, 0.02, 36.64], [-3.13, 0.01, 36.64], [-9.56, 0.0, 36.64], [-2.29, 5.57, 35.53], [-12.77, 5.58, 35.53], [-8.71, 0.0, 34.47], [-6.34, 0.02, 34.47], [-5.49, 1.87, 33.36], [-11.92, 1.88, 33.36], [-3.13, 1.86, 33.36], [-9.56, 1.86, 33.36], [-2.29, 0.01, 32.25], [-12.77, 0.02, 32.25], [-8.71, 1.86, 31.18], [-6.34, 1.87, 31.19], [-5.59, 0.02, 29.96], [-11.82, 0.01, 30.12], [-3.2, 7.42, 30.12], [-9.49, 0.01, 29.98], [-2.22, 5.59, 29.14], [-12.75, 5.57, 29.15], [-8.77, 0.06, 27.63], [-6.37, 0.02, 27.71], [-5.55, 1.85, 26.49], [-11.76, 1.94, 27.02], [-3.23, 1.85, 27.04], [-9.52, 1.98, 26.59], [-2.02, 0.08, 26.32], [-12.66, 0.04, 26.25], [-8.24, 5.58, 43.76], [-6.2, 5.58, 44.45], [-5.33, 3.73, 43.38], [-11.66, 3.72, 42.64], [-3.04, 3.73, 43.34], [-9.47, 3.72, 43.21], [-2.56, 1.87, 42.18], [-12.78, 1.87, 42.09], [-8.57, 3.72, 40.94], [-6.27, 3.72, 41.08], [-5.48, 5.58, 39.93], [-11.91, 5.58, 39.88], [-3.12, 5.58, 39.91], [-9.55, 5.58, 39.93], [-2.29, 3.72, 38.82], [-12.77, 3.73, 38.81], [-8.71, 5.57, 37.75], [-6.34, 5.58, 37.75], [-5.49, 3.73, 36.64], [-11.92, 3.73, 36.64], [-3.13, 3.72, 36.64], [-9.56, 3.71, 36.64], [-2.29, 1.86, 35.53], [-12.77, 1.87, 35.53], [-8.71, 3.71, 34.47], [-6.34, 3.73, 34.47], [-5.49, 5.59, 33.36], [-11.92, 5.59, 33.36], [-3.13, 5.57, 33.36], [-9.56, 5.57, 33.36], [-2.29, 3.72, 32.25], [-12.77, 3.73, 32.25], [-8.71, 5.57, 31.18], [-6.34, 5.58, 31.19], [-5.56, 3.72, 29.98], [-11.84, 3.73, 30.15], [-3.18, 3.74, 30.12], [-9.51, 3.71, 30.06], [-2.23, 1.86, 29.19], [-12.75, 1.89, 29.15], [-8.71, 3.71, 27.85], [-6.34, 3.7, 27.73], [-5.59, 5.57, 26.56], [-11.8, 5.53, 27.01], [-3.19, 5.59, 26.92], [-9.54, 5.51, 26.72], [-2.06, 3.69, 26.67], [-12.83, 3.72, 26.05]], "relaxed_positions_A": [[-2.69, 2.91, 6.75], [-0.21, 7.15, 7.91], [-2.59, 5.58, 8.02], [-0.15, 4.0, 7.92], [-2.07, 3.65, 8.22], [-5.45, 1.96, 8.36], [-5.04, 5.59, 8.36], [-2.02, 7.37, 8.55], [-3.85, 0.38, 8.19], [-1.39, 1.82, 8.89], [-4.04, 3.6, 8.97], [-2.01, 7.16, 10.39], [-1.88, 3.87, 10.42], [-5.35, 1.75, 10.49], [-5.31, 5.65, 10.54], [-1.06, 1.85, 11.21], [-4.02, 3.73, 11.21], [-4.31, 7.42, 11.67], [-0.93, 5.47, 11.62], [-3.12, 1.87, 12.24], [-3.02, 5.57, 12.29], [-0.11, 0.19, 12.49], [-0.23, 3.4, 12.59], [-4.43, 7.24, 13.99], [-0.52, 5.57, 14.07], [-4.48, 4.02, 14.14], [-6.36, 3.71, 14.48], [-3.38, 1.91, 14.48], [-2.93, 5.62, 14.49], [-6.37, 0.0, 14.49], [-1.83, 0.31, 14.83], [-5.79, 1.86, 14.89], [-1.87, 3.52, 14.98], [-6.07, 7.12, 16.38], [-6.2, 3.9, 16.47], [-3.29, 1.86, 16.68], [-3.2, 5.57, 16.73], [-5.39, 1.8, 17.31], [-1.99, 3.71, 17.36], [-2.22, 0.0, 17.68], [-5.24, 5.51, 17.73], [-1.0, 1.86, 18.3], [-0.92, 5.57, 18.36], [-4.43, 0.19, 18.57], [-4.56, 3.4, 18.66], [-2.36, 7.22, 20.13], [-4.82, 5.55, 20.16], [-2.37, 3.95, 20.15], [-4.24, 3.69, 20.53], [-1.26, 1.92, 20.59], [-0.83, 5.57, 20.57], [-4.31, 7.41, 20.53], [-6.19, 0.29, 20.94], [-3.75, 1.83, 20.98], [-6.16, 3.48, 21.0], [-4.17, 7.11, 22.49], [-4.09, 3.86, 22.62], [-1.42, 2.12, 22.76], [-1.35, 5.42, 22.72], [-3.4, 1.65, 23.38], [-6.24, 3.7, 23.32], [-0.14, 7.43, 23.52], [-3.25, 5.63, 23.8], [-5.39, 1.83, 24.53], [-5.46, 5.54, 24.64], [-2.31, 0.07, 24.4], [-9.12, 2.91, 6.75], [-6.64, 7.15, 7.91], [-9.01, 5.58, 8.02], [-6.57, 4.0, 7.92], [-8.49, 3.65, 8.22], [-11.88, 1.96, 8.36], [-11.46, 5.59, 8.36], [-8.44, 7.37, 8.55], [-10.27, 0.38, 8.19], [-7.81, 1.82, 8.89], [-10.46, 3.6, 8.97], [-8.43, 7.16, 10.39], [-8.3, 3.87, 10.42], [-11.77, 1.75, 10.49], [-11.73, 5.65, 10.54], [-7.48, 1.85, 11.21], [-10.44, 3.73, 11.21], [-10.74, 7.42, 11.67], [-7.36, 5.47, 11.62], [-9.54, 1.87, 12.24], [-9.45, 5.57, 12.29], [-6.53, 0.19, 12.49], [-6.66, 3.4, 12.59], [-10.86, 7.24, 13.99], [-6.94, 5.57, 14.07], [-10.91, 4.02, 14.14], [-12.79, 3.71, 14.48], [-9.8, 1.91, 14.48], [-9.35, 5.62, 14.49], [-12.79, 0.0, 14.49], [-8.25, 0.31, 14.83], [-12.22, 1.86, 14.89], [-8.3, 3.52, 14.98], [-12.5, 7.12, 16.38], [-12.62, 3.9, 16.47], [-9.71, 1.86, 16.68], [-9.63, 5.57, 16.73], [-11.81, 1.8, 17.31], [-8.41, 3.71, 17.36], [-8.64, 0.0, 17.68], [-11.66, 5.51, 17.73], [-7.43, 1.86, 18.3], [-7.34, 5.57, 18.36], [-10.85, 0.19, 18.57], [-10.98, 3.4, 18.66], [-8.74, 7.24, 19.98], [-11.25, 5.57, 20.15], [-8.75, 3.97, 20.05], [-10.61, 3.72, 20.55], [-7.75, 1.91, 20.54], [-7.3, 5.59, 20.53], [-10.67, 0.01, 20.55], [-12.57, 0.25, 21.06], [-10.12, 1.85, 20.85], [-12.56, 3.5, 20.99], [-10.07, 7.13, 22.31], [-10.25, 3.86, 22.51], [-7.61, 2.01, 22.78], [-7.5, 5.42, 22.74], [-9.64, 1.59, 23.57], [-12.57, 3.71, 23.28], [-6.58, 7.4, 23.56], [-9.6, 5.63, 23.83], [-11.72, 1.75, 23.76], [-11.73, 5.68, 23.9], [-8.46, 7.4, 24.47], [-8.23, 1.87, 43.78], [-6.19, 1.87, 44.47], [-5.32, 0.02, 43.39], [-11.66, 0.01, 42.65], [-3.03, 0.02, 43.36], [-9.46, 0.01, 43.22], [-2.55, 5.58, 42.2], [-12.77, 5.58, 42.1], [-8.57, 0.01, 40.96], [-6.26, 0.01, 41.1], [-5.47, 1.87, 39.94], [-11.9, 1.87, 39.9], [-3.11, 1.87, 39.93], [-9.54, 1.87, 39.95], [-2.28, 0.01, 38.83], [-12.76, 0.02, 38.83], [-8.7, 1.86, 37.76], [-6.33, 1.87, 37.77], [-5.48, 0.02, 36.66], [-11.91, 0.02, 36.65], [-3.13, 0.01, 36.66], [-9.55, 0.0, 36.65], [-2.28, 5.58, 35.55], [-12.76, 5.59, 35.54], [-8.7, 0.0, 34.48], [-6.33, 0.02, 34.49], [-5.48, 1.88, 33.37], [-11.91, 1.88, 33.37], [-3.13, 1.87, 33.38], [-9.55, 1.86, 33.37], [-2.28, 0.01, 32.27], [-12.76, 0.02, 32.26], [-8.7, 1.86, 31.2], [-6.33, 1.87, 31.2], [-5.59, 0.02, 29.97], [-11.81, 0.02, 30.14], [-3.2, 7.43, 30.13], [-9.48, 0.01, 29.99], [-2.21, 5.6, 29.16], [-12.74, 5.57, 29.16], [-8.76, 0.05, 27.64], [-6.37, 0.02, 27.71], [-5.55, 1.85, 26.5], [-11.76, 1.93, 27.03], [-3.23, 1.86, 27.03], [-9.52, 1.97, 26.6], [-2.03, 0.07, 26.32], [-12.67, 0.03, 26.25], [-8.23, 5.58, 43.78], [-6.19, 5.59, 44.47], [-5.32, 3.73, 43.39], [-11.66, 3.73, 42.65], [-3.03, 3.73, 43.36], [-9.46, 3.72, 43.22], [-2.55, 1.87, 42.2], [-12.77, 1.87, 42.1], [-8.57, 3.72, 40.96], [-6.26, 3.73, 41.1], [-5.47, 5.58, 39.94], [-11.9, 5.59, 39.9], [-3.11, 5.58, 39.93], [-9.54, 5.58, 39.95], [-2.28, 3.72, 38.83], [-12.76, 3.73, 38.83], [-8.7, 5.57, 37.76], [-6.33, 5.59, 37.77], [-5.48, 3.73, 36.66], [-11.91, 3.73, 36.65], [-3.13, 3.72, 36.66], [-9.55, 3.72, 36.65], [-2.28, 1.86, 35.55], [-12.76, 1.88, 35.54], [-8.7, 3.72, 34.48], [-6.33, 3.73, 34.49], [-5.48, 5.59, 33.37], [-11.91, 5.59, 33.37], [-3.13, 5.58, 33.38], [-9.55, 5.57, 33.37], [-2.28, 3.72, 32.27], [-12.76, 3.73, 32.26], [-8.7, 5.57, 31.2], [-6.33, 5.59, 31.2], [-5.55, 3.73, 30.0], [-11.83, 3.73, 30.17], [-3.18, 3.74, 30.13], [-9.5, 3.72, 30.07], [-2.22, 1.85, 29.2], [-12.74, 1.89, 29.16], [-8.71, 3.7, 27.87], [-6.34, 3.69, 27.74], [-5.59, 5.56, 26.57], [-11.81, 5.53, 27.01], [-3.19, 5.59, 26.94], [-9.54, 5.5, 26.72], [-2.05, 3.69, 26.7], [-12.83, 3.72, 26.05]], "largest_force_eV_per_A": 0.026}, "notes_on_the_results": {"warnings": ["Y₃TaO₇'s bare levels, and so the dipole, are those of its partly filled plane, and may be far from a real surface's. So may the line-up, where the crystals hardly bond."]}, "run_times": ["structure search with the learned potential PET-MAD and D3 (228 atoms): 893 s on 16 vCPUs (AMD EPYC).", "r²SCAN+rVV10 potentials and edges of a bulk crystal in our DFT code, 2 runs (8 to 22 atoms): 7 to 15 s each on 16 vCPUs (AMD EPYC).", "HSE06 band edges of a bulk crystal in our DFT code (22 atoms): 13 s on 60 vCPUs (AMD EPYC).", "HSE06 band edges of a bulk crystal in our DFT code (8 atoms): 20 s on 16 vCPUs (Intel Xeon).", "r²SCAN+rVV10 relaxation of a slab in our DFT code, 5 runs (96 to 228 atoms): 54 to 729 s each on 16 vCPUs (AMD EPYC, Intel Xeon).", "r²SCAN+rVV10 single point of a slab in our DFT code, 5 runs (96 to 228 atoms): 57 to 314 s each on 16 vCPUs (AMD EPYC)."]}